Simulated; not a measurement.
{"subject": "a clean grain boundary", "material": "Si (diamond)", "boundary": "Σ49 (853)[-111] symmetric tilt boundary", "method": "Plane-wave PAW DFT in our DFT code, at 0 K, without vibrations or spin–orbit coupling. The cell is a periodic bicrystal of 220 atoms, with two equivalent boundaries about 15 Å apart. r²SCAN relaxed its atoms (to 0.01 eV/Å, from a shaken start in place of the program's test for saddles) and its third vector, with the other two held at r²SCAN's bulk lattice. The boundary's energy is the bicrystal's excess over the perfect crystal, on the same k-points in the plane. The work of separation is the energy to part one boundary into two faces in the same repeat, so it has no plastic work and no larger reconstruction. The faces are as the cut leaves them, and may keep part of the boundary. r²SCAN relaxed the faces on a coarser mesh, and their energy is on the bicrystal's. The values in HSE06 and PBEsol are single points on r²SCAN's structures, scaled evenly to each method's own bulk volume. The bicrystal's mesh has 3 k-points (2 in HSE06), a Gaussian smearing of 0.01 eV is extrapolated to none, and the smooth cutoff's middle is 450 eV in r²SCAN, 300 eV in HSE06 and 450 eV in PBEsol. The search for lower electronic states was on for these energies.", "search": "Potentials only proposed the structures. 6,391 trials, many with annealing, varied the grains' slide and the boundary's number of atoms, in one coincidence cell alone. Most ran on Tersoff's and Kumagai's potentials for silicon, scaled to this lattice, and the learned potential PET-MAD ranked the best. The first two searches, which were independent, did not end on the same energy. r²SCAN relaxed 4 candidates, and this is the lowest that ended soundly, or the simplest within 0.003 J/m² plus 0.7% of it. The cut is the weakest that the potential found among 144 flat and wavy ones, with the two weakest compared in r²SCAN.", "lab_check": "Our energies of semiconductors' boundaries have no lab check, as we found no usable measurement in Si or Ge.", "our_tests": "These are of samples from all our crystals. Of 62 boundaries searched again, about three times as long and from other seeds, 4 fell by 3 to 5% in energy and no other by over 1%. In 30, grains 1.7 times as thick changed the energy by 1.3% on average (at most 6.5%), and the excess volume by 0.03 Å (10% of its mean). Relaxing 13 again, with no symmetry and the program's own tolerances and test for saddles, left 12 within 0.5%, while one grain of the other transformed. On six, VASP's r²SCAN was within 3% of our DFT code's in the work of separation, and in the energy within 4%, or 0.003 J/m² for a twin of 0.02.", "doubts": ["Its work of separation is an upper bound, as a larger repeat or a further search may find a weaker cut.", "Some of these results are doubtful; see the notes after them."], "geometry": {"relation": "The upper grain is the lower one turned by 180° about the boundary's normal.", "disorientation_deg": 43.6, "lower_grain's_directions": {"x": "[-111]", "y": "[2 -11 13]"}, "r²SCAN_lattice_constants_A": [5.444, 5.444, 5.444], "in_series": ["symmetric tilt about [-111], at 43.6° (the tilt angle, which is 0° on (110))"]}, "boundary_energy_J_m2": {"r²SCAN": 0.892, "HSE06": 0.879, "PBEsol": 0.762}, "work_of_separation_J_m2": {"r²SCAN": 2.55, "HSE06": 2.57, "PBEsol": 2.4}, "agreement": "The methods agree on the sign of the boundary's energy, and span 15% of r²SCAN's value. The methods agree on the sign of the work of separation, and span 7% of r²SCAN's value.", "r²SCAN_plain_faces": {"about": "r²SCAN relaxed the perfect crystal's slab, 14 Å thick or more and in its smallest repeat, at the flat cut on this plane that the potential found weakest. Where the grains' planes differ, it's the mean of their two slabs. The work to those faces is the work of that cleaving less the boundary's energy.", "work_of_cleaving_the_perfect_crystal_J_m2": 3.32, "work_of_separation_to_those_faces_J_m2": 2.42}, "r²SCAN_form": {"about": "A bond joins atoms within 2.95 Å. An atom is disturbed if its nearest shells, of twelve or more atoms, lie, as a root mean square, over a tenth of the shortest bond from their places in either grain. A hole's radius is the distance from its middle to the nearest nucleus. Counts are for one boundary.", "excess_volume_A3_per_A2": 0.1, "repeat_in_coincidence_cells": 1, "repeat's_area_A2": 146.7, "the_boundary's_plane_is": "no mirror or glide plane", "disturbed_atoms_per_nm2": 40.2, "net_bonds_missing_per_nm2": 0.0, "bonds_cut_in_separation_per_nm2": 10.9, "shortest_distances_A": {"bicrystal": {"Si–Si": 2.26}, "bulk": {"Si–Si": 2.36}}, "roomiest_hole's_radius_A": {"bicrystal": 2.84, "bulk": 2.36}}, "r²SCAN_sites": {"about": "The 12 most disturbed of the boundary's unlike sites, and then the bulk's.", "columns": ["element", "height_over_the_boundary_A", "in_each_repeat", "bonds", "shortest_bond_A", "mean_bond_A", "voronoi_volume_A3"], "rows": [["Si", 0.67, 1, 4, 2.3, 2.36, 20.0], ["Si", -0.02, 1, 4, 2.32, 2.37, 21.1], ["Si", 0.71, 1, 4, 2.26, 2.33, 18.0], ["Si", -0.96, 1, 4, 2.37, 2.39, 22.3], ["Si", -0.96, 1, 4, 2.3, 2.34, 19.3], ["Si", -1.3, 1, 4, 2.3, 2.34, 20.0], ["Si", -0.89, 1, 4, 2.38, 2.49, 24.8], ["Si", -0.33, 1, 4, 2.31, 2.33, 19.5], ["Si", -0.79, 1, 4, 2.32, 2.33, 19.5], ["Si", 0.71, 1, 4, 2.33, 2.4, 22.0], ["Si", -0.96, 1, 4, 2.28, 2.31, 19.4], ["Si", 0.72, 1, 4, 2.32, 2.36, 21.4], ["Si", "bulk", null, 4, 2.36, 2.36, 20.2]]}, "band_edges_eV": {"about": "The bicrystal's levels are of its sampled k-points alone, which can miss their extremes by tenths of an eV, and a level within about 0.05 eV of an edge can't be told from it. The grains' edges are the perfect crystal's, aligned by the potentials at the atoms in their middles, and where the grains differ, the edge nearer to midgap is taken, and their offset alone narrows the cell's gap. A level beyond its edge, or a gap wider than the crystal's, comes from that sampling or the thin grains, and means only that no level was found in the gap there.", "r²SCAN": {"gap": 1.01, "the_perfect_crystal's_gap": 0.8, "highest_filled_level_over_the_valence_edge": -0.1, "lowest_empty_level_over_the_conduction_edge": 0.11}, "HSE06": {"gap": 1.38, "the_perfect_crystal's_gap": 1.14, "highest_filled_level_over_the_valence_edge": -0.09, "lowest_empty_level_over_the_conduction_edge": 0.15}, "PBEsol": {"gap": 0.75, "the_perfect_crystal's_gap": 0.5, "highest_filled_level_over_the_valence_edge": -0.11, "lowest_empty_level_over_the_conduction_edge": 0.15}}, "r²SCAN_other_forms": [{"repeat_in_coincidence_cells": 1, "boundary_energy_J_m2": 0.91, "excess_volume_A3_per_A2": 0.11}, {"repeat_in_coincidence_cells": 1, "boundary_energy_J_m2": 0.92, "excess_volume_A3_per_A2": 0.11}], "r²SCAN_structure": {"about": "The relaxed bicrystal, in Cartesian Å. One boundary lies at z = 15.22, and the other at about 0.", "cell": [[9.43, 0.0, 0.0], [3.143, 15.558, 0.0], [0.0, 0.0, 30.441]], "atoms": ["Si 6.52 4.08 0.20", "Si 6.70 0.42 0.28", "Si 8.83 1.45 0.67", "Si 2.66 12.00 0.71", "Si 8.75 3.86 0.71", "Si 5.81 6.22 0.72", "Si 3.47 6.04 0.91", "Si 9.79 12.13 1.04", "Si 3.41 2.34 1.31", "Si 5.72 2.28 1.37", "Si 6.59 14.13 1.41", "Si 8.98 14.24 1.66", "Si 2.69 8.11 1.70", "Si 9.81 8.35 1.90", "Si 6.70 10.43 2.11", "Si 2.73 4.36 2.34", "Si 9.03 10.46 2.54", "Si 2.68 0.55 2.55", "Si 9.83 4.50 2.59", "Si 0.36 0.77 2.68", "Si 3.51 12.41 2.93", "Si 6.59 6.54 2.93", "Si 5.88 12.46 2.97", "Si 8.92 6.57 3.10", "Si 6.64 2.68 3.55", "Si 5.90 8.68 3.61", "Si 3.57 8.61 3.78", "Si 9.01 2.70 3.79", "Si 12.10 14.47 3.83", "Si 9.74 14.53 3.91", "Si 5.86 4.76 4.36", "Si 2.72 10.72 4.43", "Si 3.53 4.72 4.48", "Si 9.79 10.77 4.69", "Si 3.50 0.93 4.79", "Si 5.85 0.97 4.94", "Si 2.73 6.84 5.14", "Si 9.79 6.90 5.23", "Si 6.62 12.77 5.25", "Si 8.98 12.85 5.37", "Si 2.73 2.95 5.80", "Si 6.65 8.96 5.86", "Si 9.80 3.04 5.91", "Si 9.00 8.97 5.99", "Si 3.48 14.83 6.07", "Si 5.84 14.80 6.18", "Si 6.67 5.08 6.57", "Si 9.02 5.14 6.61", "Si 3.48 11.05 6.64", "Si 5.83 11.03 6.64", "Si 9.01 1.25 7.15", "Si 6.65 1.30 7.17", "Si 5.87 7.18 7.26", "Si 3.51 7.15 7.31", "Si 2.70 13.13 7.46", "Si 9.77 13.18 7.57", "Si 2.70 9.26 7.98", "Si 3.53 3.29 8.01", "Si 5.89 3.35 8.05", "Si 9.78 9.27 8.16", "Si 6.64 15.13 8.43", "Si 8.99 15.16 8.60", "Si 2.73 5.40 8.72", "Si 9.80 5.43 8.79", "Si 8.96 11.37 8.82", "Si 6.61 11.34 8.84", "Si 0.38 1.62 9.32", "Si 2.75 1.57 9.44", "Si 6.65 7.46 9.48", "Si 9.02 7.51 9.54", "Si 3.48 13.50 9.65", "Si 5.84 13.39 9.76", "Si 3.50 9.59 10.12", "Si 5.85 9.55 10.17", "Si 9.01 3.67 10.17", "Si 6.65 3.64 10.32", "Si 12.13 15.50 10.69", "Si 2.65 11.67 10.79", "Si 9.78 15.48 10.87", "Si 3.52 5.73 10.91", "Si 9.74 11.70 10.96", "Si 5.87 5.77 11.00", "Si 2.78 7.88 11.55", "Si 9.86 7.83 11.70", "Si 3.51 1.86 11.74", "Si 5.88 1.95 11.92", "Si 6.63 13.71 11.98", "Si 8.97 13.63 12.10", "Si 9.02 9.92 12.28", "Si 6.67 9.86 12.32", "Si 2.74 4.00 12.35", "Si 9.78 4.00 12.37", "Si 3.54 12.07 12.84", "Si 0.26 0.31 12.91", "Si 9.02 6.11 13.08", "Si 2.63 0.06 13.09", "Si 5.84 11.87 13.12", "Si 6.69 6.17 13.21", "Si 3.61 8.34 13.68", "Si 12.01 13.94 13.92", "Si 5.96 8.28 13.92", "Si 9.05 2.39 13.98", "Si 9.93 10.65 14.26", "Si 2.79 10.44 14.26", "Si 9.83 13.07 14.26", "Si 6.69 2.38 14.33", "Si 3.71 4.51 14.43", "Si 6.00 4.61 14.86", "Si 2.77 6.57 14.89", "Si 9.92 5.88 15.20", "Si 6.05 11.48 15.42", "Si 5.87 15.14 15.50", "Si 3.74 14.11 15.89", "Si 9.91 3.56 15.93", "Si 3.82 11.70 15.93", "Si 6.76 9.34 15.94", "Si 9.10 9.52 16.13", "Si 2.78 3.43 16.26", "Si 9.16 13.22 16.53", "Si 6.85 13.28 16.59", "Si 5.98 1.42 16.63", "Si 3.59 1.32 16.88", "Si 9.88 7.45 16.92", "Si 2.76 7.21 17.12", "Si 5.88 5.13 17.33", "Si 9.84 11.20 17.56", "Si 3.54 5.09 17.76", "Si 9.89 15.01 17.77", "Si 2.75 11.06 17.81", "Si 12.21 14.78 17.90", "Si 9.06 3.14 18.15", "Si 5.98 9.02 18.15", "Si 6.69 3.10 18.19", "Si 3.66 8.98 18.32", "Si 5.93 12.88 18.77", "Si 6.67 6.88 18.83", "Si 9.01 6.95 19.00", "Si 3.56 12.86 19.01", "Si 0.47 1.08 19.06", "Si 2.84 1.03 19.13", "Si 6.71 10.80 19.58", "Si 9.86 4.83 19.65", "Si 9.05 10.83 19.70", "Si 2.78 4.79 19.91", "Si 9.07 14.62 20.01", "Si 6.72 14.59 20.16", "Si 9.84 8.72 20.36", "Si 2.78 8.66 20.45", "Si 5.95 2.79 20.47", "Si 3.60 2.71 20.59", "Si 9.84 12.60 21.02", "Si 5.92 6.60 21.08", "Si 2.77 12.52 21.13", "Si 3.57 6.58 21.21", "Si 9.09 0.73 21.29", "Si 6.73 0.76 21.40", "Si 5.91 10.48 21.79", "Si 3.55 10.42 21.83", "Si 9.09 4.51 21.86", "Si 6.74 4.53 21.86", "Si 3.57 14.31 22.37", "Si 5.93 14.26 22.39", "Si 6.70 8.38 22.48", "Si 9.07 8.41 22.53", "Si 9.88 2.43 22.68", "Si 2.80 2.38 22.79", "Si 9.87 6.30 23.20", "Si 9.04 12.27 23.23", "Si 6.69 12.20 23.27", "Si 2.79 6.29 23.38", "Si 5.94 0.43 23.65", "Si 3.58 0.39 23.82", "Si 9.84 10.16 23.94", "Si 2.77 10.13 24.01", "Si 3.62 4.18 24.04", "Si 5.96 4.21 24.07", "Si 12.19 13.94 24.54", "Si 9.82 13.99 24.66", "Si 5.92 8.10 24.70", "Si 3.56 8.05 24.76", "Si 9.09 2.06 24.87", "Si 6.74 2.17 24.98", "Si 9.07 5.97 25.34", "Si 6.72 6.01 25.39", "Si 3.56 11.89 25.39", "Si 5.92 11.91 25.54", "Si 0.44 0.05 25.91", "Si 9.92 3.89 26.01", "Si 2.79 0.07 26.09", "Si 9.05 9.83 26.13", "Si 2.84 3.86 26.18", "Si 6.70 9.79 26.22", "Si 9.79 7.68 26.77", "Si 2.71 7.73 26.92", "Si 9.06 13.70 26.96", "Si 6.69 13.61 27.14", "Si 5.94 1.85 27.20", "Si 3.61 1.93 27.32", "Si 3.56 5.64 27.50", "Si 5.90 5.70 27.54", "Si 9.83 11.56 27.57", "Si 2.79 11.56 27.59", "Si 9.03 3.49 28.06", "Si 12.31 15.25 28.13", "Si 3.56 9.45 28.30", "Si 9.95 15.50 28.31", "Si 6.73 3.69 28.34", "Si 5.88 9.39 28.43", "Si 8.96 7.22 28.90", "Si 0.56 1.62 29.14", "Si 6.61 7.27 29.14", "Si 3.52 13.17 29.20", "Si 2.64 4.90 29.48", "Si 9.78 5.12 29.48", "Si 2.75 2.49 29.48", "Si 5.88 13.18 29.55", "Si 8.86 11.05 29.65", "Si 6.57 10.95 30.08", "Si 9.81 8.98 30.11", "Si 2.65 9.68 30.42"]}, "notes_on_the_results": {"doubts": ["Few or none of the search's random starts led straight to this form, so a lower one may well exist.", "On the final mesh the cleaved cell has a force of 0.2 eV/Å left.", "The grains are distorted even in their middles (an atom's neighbours lie up to 0.20 Å from their places), so the two boundaries interact. ", "Its other forms may differ from it only in their grains' thickness.", "In r²SCAN the cleaved cell is spin-polarised."]}, "run_times": ["search for the boundary's low forms, on Tersoff's potential for silicon (in LAMMPS) and the learned potential PET-MAD, 2 runs: 2,286 to 2,885 s each on 16 vCPUs (AMD EPYC).", "search for the boundary's low forms, on Kumagai's potential for silicon (in LAMMPS) and the learned potential PET-MAD, 2 runs: 2,215 to 2,872 s each on 16 vCPUs (AMD EPYC).", "r²SCAN relaxation of the bulk, in our DFT code (2 atoms): 4 s on 16 vCPUs (AMD EPYC).", "r²SCAN relaxation of one form of the boundary, with single points of it and of the perfect crystal, in our DFT code, 3 runs (218 to 220 atoms): 115 to 168 s each on 32 vCPUs (AMD EPYC 9755, Intel Xeon).", "r²SCAN relaxation of one form of the boundary, with single points of it and of the perfect crystal, in our DFT code (216 atoms): 325 s on 16 vCPUs (Intel Xeon).", "r²SCAN single points of the bicrystal and the perfect crystal, in our DFT code, 3 runs (216 to 220 atoms): 101 to 172 s each on 32 vCPUs (AMD EPYC, AMD EPYC 9755, Intel Xeon).", "search for the weakest cut, on the learned potential PET-MAD (220 atoms): 223 s on 16 vCPUs (AMD EPYC).", "r²SCAN relaxation and single point of the cleaved cell, in our DFT code, 2 runs (220 atoms): 928 to 942 s each on 32 vCPUs (AMD EPYC 9755, Intel Xeon).", "HSE06 relaxation of the bulk, in our DFT code (2 atoms): 17 s on 16 vCPUs (AMD EPYC).", "HSE06 single points of the bicrystal and the perfect crystal, in our DFT code (220 atoms): 32 s on one H100.", "HSE06 single point of the cleaved cell, in our DFT code (220 atoms): 35 s on one H100.", "PBEsol relaxation of the bulk, in our DFT code (2 atoms): 4 s on 16 vCPUs (AMD EPYC).", "PBEsol single points of the bicrystal and the perfect crystal, in our DFT code (220 atoms): 157 s on 32 vCPUs (Intel Xeon).", "PBEsol single point of the cleaved cell, in our DFT code (220 atoms): 105 s on 32 vCPUs (AMD EPYC).", "search for the perfect crystal's weakest flat cut, on the learned potential PET-MAD (102 atoms): 84 s on 8 vCPUs (AMD EPYC).", "r²SCAN relaxation and single point of the cleaved cell, in our DFT code (102 atoms): 744 s on 16 vCPUs (AMD EPYC)."]}